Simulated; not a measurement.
{"reaction": "VCl4 + SiH2Cl2 → VHCl3 + SiHCl3", "what": "Exchange of ligands in the gas: Cl on V changes places with H on the Si of SiH2Cl2.", "about": "One reaction of two uncharged molecules in the gas. The first is a precursor for atomic layer or chemical vapour deposition, a fragment of one or the product of its earlier exchanges, and the other a co-reactant, etchant, by-product or radical that it may meet. Such reactions run where doses overlap, and are only analogues of those on a surface. The reaction was listed by rule, so the same pair may react faster in another way, and its molecules may never have been made. Each is taken as a monomer, though some, such as BH3 and many of Al's, dimerise. Formulas show which atoms are joined, and no multiple bonds.", "method": {"program": "PySCF 2.15.1, in Gaussian basis sets with density fitting. Elements beyond Kr have scalar-relativistic core potentials, and lighter ones no relativity.", "search": "The learned potential OrbMol-v2 searched each molecule's shapes, conformers and spins. It sought the path from random guesses with the bonds half made, and by drawing the free molecules together, and followed each saddle down on both sides. Isomers of one complex are taken to interconvert freely.", "structures": "The lowest few forms of each molecule and the lowest path's saddles were relaxed in ωB97X-D3(BJ), in def2-TZVP with def2-SVP on C and H. So were that path's intermediates, and the reactants' complex and the deepest one where the potential binds them by over 34 kJ/mol, in one whole spin. That functional also gave the harmonic vibrations (by finite differences), the dipoles, the Mayer bond orders and the Hirshfeld charges, whose free atoms are spherical, spin-restricted Hartree–Fock ones.", "energies": "Single points on those structures in def2-TZVPD, with no counterpoise correction. ωB97M-V is the main method, and each molecule has the spin that is lowest in it. Open shells are unrestricted, and so is a singlet saddle, pair's complex or molecule with a partly filled d shell, where ωB97X-D3(BJ) finds that lower. Those states were tested for stability only in that functional, from which the others start. The d⁰ molecules of Cr, Ru and Os were tested too, unless a doubt says otherwise, but are taken as open shells only where all four functionals prefer that by 8 kJ/mol or more, since exact exchange favours it. Other singlet molecules are restricted and untested. r²SCAN has no exact exchange, and usually puts barriers too low. Spin–orbit coupling is left out, but for the levels of free O, OH and halogen atoms, which are from separate first-order PBE0 runs in our DFT code.", "CCSD(T)": "On restricted Hartree–Fock orbitals with a frozen core, in def2-TZVPP, plus MP2's change on going to def2-QZVPP. It isn't extrapolated to a complete basis. Transition metals' outer s and p shells, and the d shells of Ga to Br and In to I, are correlated in these valence bases with no counterpoise correction, which overbinds their saddles and complexes (by up to 26 kJ/mol, or 39%, in a few tests in MP2).", "thermal_terms": "Ideal gases at 1 bar, of rigid rotors with unscaled harmonic vibrations, each in one conformer. The entropy of modes under about 100 cm⁻¹ is damped by Grimme's formula. All the methods share these terms.", "rates": "Transition-state theory from the free reactants over each saddle, with Eckart's tunnelling. That is in series with their meeting, as hard spheres 5 Å across, and with the products' parting, by detailed balance with such a meeting (or for a single product, with its falling apart at kT/h). They're forward rates, in the limit of high pressure, with any complex in a steady state. An error of 10 kJ/mol changes one eightfold at 300 °C. The shared entropies' error can be tenfold too, and isn't in the spread."}, "known_errors": ["Against measurements on small molecules, ωB97M-V missed three of our five marks. Its reaction enthalpies are off by 7 kJ/mol on average (8%) in 27 cases with no transition metal, which passed, and by 20 (24%) in 14 with one, which missed. Its 16 rates of abstraction are off threefold on average, which passed. Its 12 other rates are off twentyfold, and their changes between like cases by 106%, which missed. The worst are its only two of transition metals: Ti(NMe2)4 with NH3 is ten million times too slow, for no known reason, and Fe(CO)4 with H2, which changes spin, 20,000 times too fast. Its 20 activation energies are off by 7 kJ/mol (42%), which missed. In that order CCSD(T), which lacks that Ti case, is off by 6%, 16%, elevenfold, eightfold and 21%. Four more cases have no calculated rate. Nearly all the rates are of silanes and germanes, and none is of Mo, W, Ru, Rh or Ir, nor of an exchange between centres, a silylation, an addition to an oxo or a transfer of O.", "In 47 random cases with a rate, most of them small, a separate search from other random starts gave one over ten times higher in 1 (2%), by 300,000 times, and over ten times lower in 2.", "DFT refines only the potential's lowest saddle for a stage, unless that fails. "], "molecules": {"VCl4": {"spin": "doublet", "reacting_bonds": ["V–Cl 2.12 Å, order 1.20"], "charges_e": ["V +0.34"], "dipole_D": 0.0, "symmetry_number": 12}, "SiH2Cl2": {"spin": "singlet", "reacting_bonds": ["Si–H 1.47 Å, order 0.94"], "charges_e": ["Si +0.35"], "dipole_D": 1.23, "symmetry_number": 2}, "VHCl3": {"spin": "doublet", "reacting_bonds": ["V–H 1.58 Å, order 0.96"], "charges_e": ["V +0.35"], "dipole_D": 0.64, "symmetry_number": 1}, "SiHCl3": {"spin": "singlet", "reacting_bonds": ["Si–Cl 2.03 Å, order 1.22"], "charges_e": ["Si +0.35"], "dipole_D": 0.83, "symmetry_number": 3}}, "reaction_enthalpy_at_298_K_kJ_mol": {"ωB97M-V": 25.5, "PW6B95-D3(BJ)": 40.9, "PBE0-D3(BJ)": 40.8, "r²SCAN-D4": 53.0, "CCSD(T)": 39.3, "range": "27.5 kJ/mol, 69% of their mean size", "signs": "agree"}, "of_which_zero_point_kJ_mol": -4.2, "reaction_entropy_at_298_K_J_mol_K": 23.7, "ωB97M-V_reaction_free_energy_at_1_bar_kJ_mol": {"100 °C": 16.7, "200 °C": 14.2, "300 °C": 11.6, "400 °C": 9.0}, "paths": [{"whole_spin": "doublet", "tries": 192, "path": "The lowest found. A lower one may exist.", "stages": [{"saddle_between": "the reactants' complex and the products' complex, by descents in DFT", "imaginary_mode_cm-1": "84i", "enthalpy_over_the_free_reactants_at_298_K_kJ_mol": {"ωB97M-V": 98.3, "PW6B95-D3(BJ)": 88.2, "PBE0-D3(BJ)": 83.7, "r²SCAN-D4": 89.0, "CCSD(T)": 97.1, "range": "14.6 kJ/mol, 16% of their mean size", "signs": "agree"}, "of_which_zero_point_kJ_mol": 4.5, "entropy_at_298_K_J_mol_K": -161.3, "parting": ["V–Cl 2.33 Å, order 0.70", "Si–H 1.59 Å, order 0.48"], "forming": ["V–H 1.73 Å, order 0.45", "Si–Cl 2.31 Å, order 0.64"], "other_bonds_between_the_two": ["V–Si 3.02 Å, order 0.22"], "charge_on_the_first_reactants_atoms_e": 0.05, "spin_on_them": 1.01, "structure_Å": "V 0.00 0.00 0.00; Cl 0.51 -1.15 -1.70; Cl -1.94 0.79 -0.32; Cl 0.82 -0.61 2.09; Cl 1.36 1.66 0.06; Cl -2.61 -1.72 2.38; Si -0.73 -2.29 1.82; H -0.18 -2.87 3.05; H -0.87 -1.41 0.50; Cl -0.59 -3.91 0.56"}]}], "rates": {"°C": [100, 200, 300, 400], "log10_rate_constant_cm3_per_molecule_and_s": {"ωB97M-V": [-28.7, -25.7, -23.7, -22.3], "PW6B95-D3(BJ)": [-27.3, -24.6, -22.8, -21.6], "PBE0-D3(BJ)": [-26.7, -24.1, -22.4, -21.2], "r²SCAN-D4": [-27.4, -24.7, -22.9, -21.6], "CCSD(T)": [-28.5, -25.6, -23.6, -22.2], "range": [2.0, 1.6, 1.3, 1.1]}, "ωB97M-V_log10_chance_per_collision": [-19.1, -16.2, -14.3, -12.9], "ωB97M-V_limited_at_300_°C_by": "a saddle", "ωB97M-V_tunnelling_factor_at_the_highest_saddle": [1.0, 1.0, 1.0, 1.0]}, "run_times": ["search over shapes, conformers and spins, with the learned potential OrbMol-v2, 4 runs (5 atoms): 13 to 15 s each on 4 vCPUs (AMD EPYC, Intel Xeon).", "ωB97X-D3(BJ) relaxations and vibrations, and single points in four functionals, in PySCF, 2 runs (5 atoms): 1,174 to 1,473 s each on 16 vCPUs (AMD EPYC).", "ωB97X-D3(BJ) relaxations and vibrations, and single points in four functionals, in PySCF (5 atoms): 66 s on 4 vCPUs (AMD EPYC).", "ωB97X-D3(BJ) relaxations and vibrations, and single points in four functionals, in PySCF (5 atoms): 83 s on 8 vCPUs (Intel Xeon).", "search for a reaction's path, with the learned potential OrbMol-v2, 2 runs (10 atoms): 218 to 222 s each on 16 vCPUs (AMD EPYC, Intel Xeon).", "ωB97X-D3(BJ) saddle search and vibrations, and single points in four functionals, in PySCF (10 atoms): 5,435 s on 16 vCPUs (AMD EPYC).", "CCSD(T) in a triple-zeta basis, and MP2 in that and a quadruple-zeta one, in PySCF (10 atoms): 15,913 s on 32 vCPUs (AMD EPYC).", "CCSD(T) in a triple-zeta basis, and MP2 in that and a quadruple-zeta one, in PySCF (5 atoms): 1,259 s on 16 vCPUs (Intel Xeon).", "CCSD(T) in a triple-zeta basis, and MP2 in that and a quadruple-zeta one, in PySCF, 2 runs (5 atoms): 63 to 143 s each on 4 vCPUs (AMD EPYC).", "CCSD(T) in a triple-zeta basis, and MP2 in that and a quadruple-zeta one, in PySCF (5 atoms): 1,001 s on 8 vCPUs (Intel Xeon)."]}